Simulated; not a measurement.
{"reaction": "Ti(N(CH3)2)2Cl2 + SiH4 → Ti(N(CH3)2)(SiH3)Cl2 + HN(CH3)2", "what": "Silylation in the gas: the SiH3 of SiH4 takes the place of N(CH3)2 on Ti, and that leaves with its H.", "about": "One reaction of two uncharged molecules in the gas. The first is a precursor for atomic layer or chemical vapour deposition, a fragment of one or the product of its earlier exchanges, and the other a co-reactant, etchant, by-product or radical that it may meet. Such reactions run where doses overlap, and are only analogues of those on a surface. The reaction was listed by rule, so the same pair may react faster in another way, and its molecules may never have been made. Each is taken as a monomer, though some, such as BH3 and many of Al's, dimerise. Formulas show which atoms are joined, and no multiple bonds.", "method": {"program": "PySCF 2.15.1, in Gaussian basis sets with density fitting. Elements beyond Kr have scalar-relativistic core potentials, and lighter ones no relativity.", "search": "The learned potential OrbMol-v2 searched each molecule's shapes, conformers and spins. It sought the path from random guesses with the bonds half made, and by drawing the free molecules together, and followed each saddle down on both sides. Isomers of one complex are taken to interconvert freely.", "structures": "The lowest few forms of each molecule and the lowest path's saddles were relaxed in ωB97X-D3(BJ), in def2-TZVP with def2-SVP on C and H. So were that path's intermediates, and the reactants' complex and the deepest one where the potential binds them by over 34 kJ/mol, in one whole spin. That functional also gave the harmonic vibrations (by finite differences), the dipoles, the Mayer bond orders and the Hirshfeld charges, whose free atoms are spherical, spin-restricted Hartree–Fock ones.", "energies": "Single points on those structures in def2-TZVPD, with no counterpoise correction. ωB97M-V is the main method, and each molecule has the spin that is lowest in it. Open shells are unrestricted, and so is a singlet saddle, pair's complex or molecule with a partly filled d shell, where ωB97X-D3(BJ) finds that lower. Those states were tested for stability only in that functional, from which the others start. The d⁰ molecules of Cr, Ru and Os were tested too, unless a doubt says otherwise, but are taken as open shells only where all four functionals prefer that by 8 kJ/mol or more, since exact exchange favours it. Other singlet molecules are restricted and untested. r²SCAN has no exact exchange, and usually puts barriers too low. Spin–orbit coupling is left out, but for the levels of free O, OH and halogen atoms, which are from separate first-order PBE0 runs in our DFT code.", "CCSD(T)": "On restricted Hartree–Fock orbitals with a frozen core, in def2-TZVPP, plus MP2's change on going to def2-QZVPP. It isn't extrapolated to a complete basis. Transition metals' outer s and p shells, and the d shells of Ga to Br and In to I, are correlated in these valence bases with no counterpoise correction, which overbinds their saddles and complexes (by up to 26 kJ/mol, or 39%, in a few tests in MP2).", "thermal_terms": "Ideal gases at 1 bar, of rigid rotors with unscaled harmonic vibrations, each in one conformer. The entropy of modes under about 100 cm⁻¹ is damped by Grimme's formula. All the methods share these terms.", "rates": "Transition-state theory from the free reactants over each saddle, with Eckart's tunnelling. That is in series with their meeting, as hard spheres 5 Å across, and with the products' parting, by detailed balance with such a meeting (or for a single product, with its falling apart at kT/h). They're forward rates, in the limit of high pressure, with any complex in a steady state. An error of 10 kJ/mol changes one eightfold at 300 °C. The shared entropies' error can be tenfold too, and isn't in the spread."}, "known_errors": ["Against measurements on small molecules, ωB97M-V missed three of our five marks. Its reaction enthalpies are off by 7 kJ/mol on average (8%) in 27 cases with no transition metal, which passed, and by 20 (24%) in 14 with one, which missed. Its 16 rates of abstraction are off threefold on average, which passed. Its 12 other rates are off twentyfold, and their changes between like cases by 106%, which missed. The worst are its only two of transition metals: Ti(NMe2)4 with NH3 is ten million times too slow, for no known reason, and Fe(CO)4 with H2, which changes spin, 20,000 times too fast. Its 20 activation energies are off by 7 kJ/mol (42%), which missed. In that order CCSD(T), which lacks that Ti case, is off by 6%, 16%, elevenfold, eightfold and 21%. Four more cases have no calculated rate. Nearly all the rates are of silanes and germanes, and none is of Mo, W, Ru, Rh or Ir, nor of an exchange between centres, a silylation, an addition to an oxo or a transfer of O.", "In 47 random cases with a rate, most of them small, a separate search from other random starts gave one over ten times higher in 1 (2%), by 300,000 times, and over ten times lower in 2.", "DFT refines only the potential's lowest saddle for a stage, unless that fails. "], "molecules": {"Ti(N(CH3)2)2Cl2": {"spin": "singlet", "reacting_bonds": ["Ti–N 1.84 Å, order 1.15"], "dipole_D": 4.69, "symmetry_number": 1}, "SiH4": {"spin": "singlet", "reacting_bonds": ["H–Si 1.48 Å, order 0.96"], "dipole_D": 0.0, "symmetry_number": 12}, "Ti(N(CH3)2)(SiH3)Cl2": {"spin": "singlet", "reacting_bonds": ["Ti–Si 2.51 Å, order 0.96"], "dipole_D": 4.06, "symmetry_number": 1}, "HN(CH3)2": {"spin": "singlet", "reacting_bonds": ["H–N 1.01 Å, order 0.98"], "dipole_D": 1.07, "symmetry_number": 1}}, "reaction_enthalpy_at_298_K_kJ_mol": {"ωB97M-V": 110.3, "PW6B95-D3(BJ)": 111.0, "PBE0-D3(BJ)": 106.6, "r²SCAN-D4": 122.5, "CCSD(T)": 121.9, "range": "15.9 kJ/mol, 14% of their mean size", "signs": "agree"}, "of_which_zero_point_kJ_mol": 9.9, "reaction_entropy_at_298_K_J_mol_K": 29.5, "ωB97M-V_reaction_free_energy_at_1_bar_kJ_mol": {"100 °C": 99.3, "200 °C": 96.3, "300 °C": 93.4, "400 °C": 90.5}, "paths": [{"whole_spin": "singlet", "tries": 144, "path": "The lowest found. A lower one may exist.", "stages": [{"saddle_between": "the reactants' complex and the products' complex, by descents on the potential, whose saddle is like this one", "imaginary_mode_cm-1": "1415i", "enthalpy_over_the_free_reactants_at_298_K_kJ_mol": {"ωB97M-V": 149.9, "PW6B95-D3(BJ)": 137.6, "PBE0-D3(BJ)": 123.3, "r²SCAN-D4": 129.1, "range": "26.6 kJ/mol, 20% of their mean size", "signs": "agree"}, "of_which_zero_point_kJ_mol": 1.7, "entropy_at_298_K_J_mol_K": -151.2, "parting": ["Ti–N 1.98 Å, order 0.70", "H–Si 1.80 Å, order 0.42"], "forming": ["Ti–Si 2.83 Å, order 0.51", "H–N 1.37 Å, order 0.31"], "other_bonds_between_the_two": ["Ti–H 1.90 Å, order 0.23"], "charge_on_the_first_reactants_atoms_e": 0.06, "structure_Å": "Ti 0.00 0.00 0.00; C 2.71 0.15 0.84; H 3.44 -0.58 0.45; H 3.25 1.04 1.19; H 2.20 -0.32 1.70; N 1.75 0.50 -0.19; C 2.35 1.01 -1.41; H 3.10 0.30 -1.80; H 1.58 1.16 -2.18; H 2.85 1.98 -1.22; C 0.05 0.97 2.93; H 0.35 0.06 3.50; H -0.55 1.61 3.60; H 0.96 1.52 2.65; N -0.70 0.62 1.74; C -2.06 0.15 1.96; H -2.56 0.00 0.99; H -2.65 0.89 2.53; H -2.06 -0.81 2.49; Cl 0.13 -2.18 0.61; Cl -1.11 -0.32 -1.94; Si -0.98 2.56 -0.72; H -2.40 2.52 -1.14; H -0.12 2.69 -1.92; H -0.79 3.84 0.05; H -0.78 1.56 0.76"}], "lowest_complexes_found": [{"what": "the products' complex", "enthalpy_over_the_free_reactants_at_298_K_kJ_mol": {"ωB97M-V": 30.5, "PW6B95-D3(BJ)": 33.1, "PBE0-D3(BJ)": 29.4, "r²SCAN-D4": 48.1, "range": "18.7 kJ/mol, 53% of their mean size", "signs": "agree"}, "entropy_at_298_K_J_mol_K": -155.4, "parting": ["Ti–N 2.32 Å, order 0.35", "H–Si 3.03 Å, order 0.00"], "forming": ["Ti–Si 2.52 Å, order 0.92", "H–N 1.02 Å, order 0.94"], "charge_on_the_first_reactants_atoms_e": 0.0}]}], "rates": {"°C": [100, 200, 300, 400], "log10_rate_constant_cm3_per_molecule_and_s": {"ωB97M-V": [-34.7, -30.3, -27.4, -25.3], "PW6B95-D3(BJ)": [-33.0, -29.0, -26.3, -24.3], "PBE0-D3(BJ)": [-31.1, -27.4, -25.0, -23.2], "r²SCAN-D4": [-32.1, -28.2, -25.6, -23.7], "range": [3.6, 2.9, 2.4, 2.1]}, "ωB97M-V_log10_chance_per_collision": [-25.3, -21.0, -18.1, -16.0], "ωB97M-V_limited_at_300_°C_by": "a saddle", "ωB97M-V_tunnelling_factor_at_the_highest_saddle": [4.1, 2.3, 1.7, 1.5]}, "run_times": ["search over shapes, conformers and spins, with the learned potential OrbMol-v2, 4 runs (5 to 21 atoms): 13 to 84 s each on 4 vCPUs (AMD EPYC, Intel Xeon).", "ωB97X-D3(BJ) relaxations and vibrations, and single points in four functionals, in PySCF, 2 runs (16 to 21 atoms): 959 to 2,539 s each on 8 vCPUs (AMD EPYC).", "ωB97X-D3(BJ) relaxations and vibrations, and single points in four functionals, in PySCF, 2 runs (5 to 10 atoms): 24 to 95 s each on 4 vCPUs (AMD EPYC).", "search for a reaction's path, with the learned potential OrbMol-v2, 2 runs (26 atoms): 1,099 to 1,217 s each on 16 vCPUs (AMD EPYC).", "ωB97X-D3(BJ) saddle search and vibrations, and single points in four functionals, in PySCF (26 atoms): 2,061 s on 16 vCPUs (AMD EPYC).", "ωB97X-D3(BJ) relaxation of a complex, its vibrations, and single points in four functionals, in PySCF (26 atoms): 2,508 s on 16 vCPUs (AMD EPYC).", "CCSD(T) in a triple-zeta basis, and MP2 in that and a quadruple-zeta one, in PySCF, 2 runs (16 to 21 atoms): 2,567 to 10,412 s each on 32 vCPUs (AMD EPYC).", "CCSD(T) in a triple-zeta basis, and MP2 in that and a quadruple-zeta one, in PySCF, 2 runs (5 to 10 atoms): 38 to 91 s each on 4 vCPUs (AMD EPYC)."]}